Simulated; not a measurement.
{"formula": "Rh5Pt7", "space_group": "C2/m", "property": "orbital make-up of the electronic states", "method": {"name": "r²SCAN, with Löwdin's projections of the states", "program": "our DFT code", "known_error": "In our tests on 61 crystals, our DFT code and VASP agreed within 0.05 eV on a centre and 1 point on a share nine times in ten, but another choice of orbitals often changes a share by 10 to 60% of itself, and typically moves a centre by 0.1 eV, or by 0.3 for an early metal's d and 0.7 for a metal's p."}, "notes": ["Our DFT code projects the states on free atoms' orbitals, made orthogonal by Löwdin's method, and our own script averages over energy, so counts and shares are approximate.", "A shell's centre is the mean energy of the middle 80% of its filled states, over all its element's atoms, and its marks are the means around their 10% and 90% points. Its count includes its share of the bonds, so a formally empty shell has one too.", "Energies are from the Fermi level, and states are counted down to −12 eV. A shell may have gaps between its marks, so its centre is a mean and needn't be a level. Weight in a distant band can pull a mark far out, and the centre too.", "Densities of states are of both spins, and are converged to about 5%, except beside narrow peaks and in dips. Those at the Fermi level are averaged over about 0.1 eV, so beside a steep edge they take in its tail.", "The rest of the states lies in shells that aren't named, such as most elements' outer s, or in no orbital, as between the atoms. Most metals' empty p shells aren't projected on, so their neighbours' counts and shares take in part of that weight.", "These states are calculated without spin–orbit coupling, which would split Pt 5d.", "The remaining notes are on the crystal's structure and ground state.", "The magnetic orders were compared without spin–orbit coupling, which is strong on Rh, and can change which is lowest.", "r²SCAN can give a metal moments that are too large, or that the real one lacks, and can choose the wrong order."], "values": {"filled_shells": {"Rh 4d": {"electrons_per_atom": 8.2, "centre_eV": -2.8, "lower_mark_eV": -5.7, "upper_mark_eV": -0.5}, "Pt 5d": {"electrons_per_atom": 8.9, "centre_eV": -3.67, "lower_mark_eV": -6.1, "upper_mark_eV": -0.8}}, "states_at_the_fermi_level_per_eV_per_atom": 1.54, "mean_states_per_eV_per_atom_in_ranges_from_the_fermi_level": {"−1.5 to 0 eV": 1.28, "−0.3 to 0 eV": 1.56, "0 to 0.3 eV": 1.25, "0 to 1.5 eV": 0.78}, "shares_at_the_fermi_level_percent": {"Rh 4d": 50, "Pt 5d": 46, "the rest": 4}, "states_at_the_fermi_level_per_eV_per_atom_of_its_element": {"Rh 4d": 1.86, "Pt 5d": 1.21}}, "structure": {"cell": {"a": 11.68, "b": 3.892, "c": 8.687, "beta": 116.53}, "sites": [["Rh", "2a", 0, 0, 0], ["Rh", "4i", 0.0821, 0, 0.7478], ["Rh", "4i", 0.1677, 0, 0.4999], ["Pt", "2d", 0, 0.5, 0.5], ["Pt", "4i", 0.2515, 0, 0.2522], ["Pt", "4i", 0.3351, 0, 0.0004], ["Pt", "4i", 0.4173, 0, 0.7473]], "relaxed_in": "r²SCAN", "starting_structure": "a guess, made by putting other elements into another crystal's structure, and relaxing or resizing it with learned potentials"}, "ground_state": {"method": "r²SCAN", "program": "our DFT code", "energy_above_hull_meV_per_atom": 3, "magnetic_order": "ferromagnetic"}, "notes_on_the_results": {"notes": ["Within 1.5 eV of the Fermi level the density of states, per eV and atom and averaged over about 0.1 eV, is highest (1.57) at −0.15 eV. Within 1.5 eV of the Fermi level it is lowest (0.25) at the upper end of that range."]}, "run_times": {"this_property": ["Our DFT code, r²SCAN single point with density of states (12 atoms, 10×10×10 k-mesh, 19×19×19 k-mesh for the density of states, spin-polarised): 7.1 min on 16 vCPUs (AMD EPYC)."]}}